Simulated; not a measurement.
{"series": "Mg clusters on bare monoclinic HfO₂(-111)", "what_changes": "the number of atoms", "about": "These values are gathered from the members' own records, and the series may have further members that aren't given here. A pair of members is compared in the methods that have both. The methods disagree on it if two put it in opposite orders, each by more than any stated margin, and it's otherwise too close to tell if one is within that margin. Signs are counted likewise. A percentage is null where the mean size is within the margin. Agreement between methods doesn't show that they're right.", "quantities": [{"quantity": "binding of the last atom, against a lone adatom, in eV", "methods_and_checks": ["Slab DFT in our DFT code, on the lowest flat and heaped clusters that a search with learned potentials and DFT found. Each semilocal method relaxed those, and any hybrid's or VASP's values are single points. A positive binding is a gain. One that breaks or much stretches a bond of the slab counts as reacted, and is used only where no other was found, or where most clusters react. A cluster is heaped if an atom sits on top of others, or stands over 1.2 Å above one and clearly further from the slab, so an upright one counts. Any other is called flat, and can be tilted, puckered or even three-dimensional. Either may be a saddle. This method missed our own marks against measurements. In r²SCAN+rVV10, dimers' binding on metals had a median error of 47% (0.09 eV; always guessing the measured median gives 34%), too strong in 6 of 14, with the right sign in 10 of 11 changes over 0.1 eV. Lone atoms' binding, nearly all on metals, had a median error of 26% (0.53 eV; always guessing the measured median gives 15%), too strong in 21 of 26, with the right sign in 48 of 62 changes over 0.1 eV. Whether the flat cluster of six is the lower gave the observed wetting in 50 of 59 pairs, and wrongly said 'wets' in 9 and 'does not wet' in 0, while guessing that metals alone are wetted gets 50. No nitride, silica or passivated face was among these. The search can miss a form's lowest cluster, and the slab, its mesh or a sheet's cell can be too small. A search of twice the effort from another seed, on 25 random pairs whose surface mostly stays intact, ended over 0.1 eV lower for 8 of 129 structures and as much higher for 1 (by at most 1.2 eV, or 11% of that one's binding against free atoms). It found 6 forms that the first hadn't, and missed 3. With a denser mesh (and a metal one layer thicker) or a wider sheet, the binding per atom of 12 clusters of four against free atoms moved by at most 0.09 eV (2%). Heaped less flat moved by at most 0.11 eV (10% of its mean size), but for one case whose new search missed the lowest heap, by 2.0 eV."], "members": [{"member": "2 atoms", "note": "Its own record lists doubts.", "r²SCAN+rVV10": 0.15, "PBEsol": 0.07, "rev-vdW-DF2": -0.09, "HSE06+D3(BJ)": 0.01}, {"member": "3 atoms", "note": "Its own record lists doubts.", "r²SCAN+rVV10": 0.66, "PBEsol": 0.74, "rev-vdW-DF2": 0.55}, {"member": "4 atoms", "note": "Its flat form's atoms differ in height by 0.9 Å, so that form isn't a level layer. Its own record lists doubts.", "r²SCAN+rVV10": 0.26, "PBEsol": 0.27, "rev-vdW-DF2": 0.21}, {"member": "5 atoms", "note": "Its own record lists doubts.", "r²SCAN+rVV10": 0.41, "PBEsol": 0.62, "rev-vdW-DF2": 0.44}, {"member": "6 atoms", "note": "Its own record lists doubts.", "r²SCAN+rVV10": 0.38, "PBEsol": 0.02, "rev-vdW-DF2": -0.12}], "agreement": {"margin": 0.05, "all methods": {"on_each_member's_sign": {"agree": 3, "disagree": 2}, "on_each_pair's_order": {"agree": 7, "disagree": 1, "too_close_to_tell": 2}}, "PBEsol against r²SCAN+rVV10": {"on_each_member's_sign": {"agree": 4, "disagree": 0, "too_close_to_tell": 1}, "on_each_pair's_order": {"agree": 7, "disagree": 1, "too_close_to_tell": 2}, "mean_difference": -0.028, "mean_absolute_difference_as_percent_of_the_mean_size": 39.8, "mean_absolute_difference_in_changes_between_members_as_percent_of_their_mean_size": 111.1}, "rev-vdW-DF2 against r²SCAN+rVV10": {"on_each_member's_sign": {"agree": 3, "disagree": 2}, "on_each_pair's_order": {"agree": 7, "disagree": 1, "too_close_to_tell": 2}, "mean_difference": -0.174, "mean_absolute_difference_as_percent_of_the_mean_size": 50.0, "mean_absolute_difference_in_changes_between_members_as_percent_of_their_mean_size": 106.8}}}, {"quantity": "energy per atom over the bulk metal, in eV", "methods_and_checks": ["Slab DFT in our DFT code, on the lowest flat and heaped clusters that a search with learned potentials and DFT found. Each semilocal method relaxed those, and any hybrid's or VASP's values are single points. A positive binding is a gain. One that breaks or much stretches a bond of the slab counts as reacted, and is used only where no other was found, or where most clusters react. A cluster is heaped if an atom sits on top of others, or stands over 1.2 Å above one and clearly further from the slab, so an upright one counts. Any other is called flat, and can be tilted, puckered or even three-dimensional. Either may be a saddle. This method missed our own marks against measurements. In r²SCAN+rVV10, dimers' binding on metals had a median error of 47% (0.09 eV; always guessing the measured median gives 34%), too strong in 6 of 14, with the right sign in 10 of 11 changes over 0.1 eV. Lone atoms' binding, nearly all on metals, had a median error of 26% (0.53 eV; always guessing the measured median gives 15%), too strong in 21 of 26, with the right sign in 48 of 62 changes over 0.1 eV. Whether the flat cluster of six is the lower gave the observed wetting in 50 of 59 pairs, and wrongly said 'wets' in 9 and 'does not wet' in 0, while guessing that metals alone are wetted gets 50. No nitride, silica or passivated face was among these. The search can miss a form's lowest cluster, and the slab, its mesh or a sheet's cell can be too small. A search of twice the effort from another seed, on 25 random pairs whose surface mostly stays intact, ended over 0.1 eV lower for 8 of 129 structures and as much higher for 1 (by at most 1.2 eV, or 11% of that one's binding against free atoms). It found 6 forms that the first hadn't, and missed 3. With a denser mesh (and a metal one layer thicker) or a wider sheet, the binding per atom of 12 clusters of four against free atoms moved by at most 0.09 eV (2%). Heaped less flat moved by at most 0.11 eV (10% of its mean size), but for one case whose new search missed the lowest heap, by 2.0 eV."], "members": [{"member": "2 atoms", "note": "Its own record lists doubts.", "r²SCAN+rVV10": 0.75, "PBEsol": 0.83, "rev-vdW-DF2": 0.65}, {"member": "3 atoms", "note": "Its own record lists doubts.", "r²SCAN+rVV10": 0.56, "PBEsol": 0.59, "rev-vdW-DF2": 0.45}, {"member": "4 atoms", "note": "Its flat form's atoms differ in height by 0.9 Å, so that form isn't a level layer. Its own record lists doubts.", "r²SCAN+rVV10": 0.56, "PBEsol": 0.6, "rev-vdW-DF2": 0.44}, {"member": "5 atoms", "note": "Its own record lists doubts.", "r²SCAN+rVV10": 0.53, "PBEsol": 0.52, "rev-vdW-DF2": 0.38}, {"member": "6 atoms", "note": "Its own record lists doubts.", "r²SCAN+rVV10": 0.52, "PBEsol": 0.58, "rev-vdW-DF2": 0.44}], "agreement": {"margin": 0.04, "all methods": {"on_each_member's_sign": {"agree": 5, "disagree": 0}, "on_each_pair's_order": {"agree": 4, "disagree": 0, "too_close_to_tell": 6}}, "PBEsol against r²SCAN+rVV10": {"on_each_member's_sign": {"agree": 5, "disagree": 0}, "on_each_pair's_order": {"agree": 4, "disagree": 0, "too_close_to_tell": 6}, "mean_difference": 0.04, "mean_absolute_difference_as_percent_of_the_mean_size": 7.5, "mean_absolute_difference_in_changes_between_members_as_percent_of_their_mean_size": 42.9}, "rev-vdW-DF2 against r²SCAN+rVV10": {"on_each_member's_sign": {"agree": 5, "disagree": 0}, "on_each_pair's_order": {"agree": 4, "disagree": 0, "too_close_to_tell": 6}, "mean_difference": -0.112, "mean_absolute_difference_as_percent_of_the_mean_size": 19.2, "mean_absolute_difference_in_changes_between_members_as_percent_of_their_mean_size": 32.7}}}, {"quantity": "heaped less flat, for the whole cluster (positive if flat is lower), in eV", "methods_and_checks": ["Slab DFT in our DFT code, on the lowest flat and heaped clusters that a search with learned potentials and DFT found. Each semilocal method relaxed those, and any hybrid's or VASP's values are single points. A positive binding is a gain. One that breaks or much stretches a bond of the slab counts as reacted, and is used only where no other was found, or where most clusters react. A cluster is heaped if an atom sits on top of others, or stands over 1.2 Å above one and clearly further from the slab, so an upright one counts. Any other is called flat, and can be tilted, puckered or even three-dimensional. Either may be a saddle. This method missed our own marks against measurements. In r²SCAN+rVV10, dimers' binding on metals had a median error of 47% (0.09 eV; always guessing the measured median gives 34%), too strong in 6 of 14, with the right sign in 10 of 11 changes over 0.1 eV. Lone atoms' binding, nearly all on metals, had a median error of 26% (0.53 eV; always guessing the measured median gives 15%), too strong in 21 of 26, with the right sign in 48 of 62 changes over 0.1 eV. Whether the flat cluster of six is the lower gave the observed wetting in 50 of 59 pairs, and wrongly said 'wets' in 9 and 'does not wet' in 0, while guessing that metals alone are wetted gets 50. No nitride, silica or passivated face was among these. The search can miss a form's lowest cluster, and the slab, its mesh or a sheet's cell can be too small. A search of twice the effort from another seed, on 25 random pairs whose surface mostly stays intact, ended over 0.1 eV lower for 8 of 129 structures and as much higher for 1 (by at most 1.2 eV, or 11% of that one's binding against free atoms). It found 6 forms that the first hadn't, and missed 3. With a denser mesh (and a metal one layer thicker) or a wider sheet, the binding per atom of 12 clusters of four against free atoms moved by at most 0.09 eV (2%). Heaped less flat moved by at most 0.11 eV (10% of its mean size), but for one case whose new search missed the lowest heap, by 2.0 eV."], "members": [{"member": "3 atoms", "note": "Its own record lists doubts.", "r²SCAN+rVV10": 0.69, "PBEsol": 0.69, "rev-vdW-DF2": 0.51}, {"member": "4 atoms", "note": "Its flat form's atoms differ in height by 0.9 Å, so that form isn't a level layer. Its own record lists doubts.", "r²SCAN+rVV10": 0.28, "PBEsol": 0.21, "rev-vdW-DF2": 0.33, "HSE06+D3(BJ)": 0.21}, {"member": "5 atoms", "note": "Its own record lists doubts.", "r²SCAN+rVV10": 0.04}, {"member": "6 atoms", "note": "Its own record lists doubts.", "r²SCAN+rVV10": 0.02, "PBEsol": 0.02, "HSE06+D3(BJ)": 0.08}], "agreement": {"margin": 0.05, "all methods": {"on_each_member's_sign": {"agree": 2, "disagree": 0, "too_close_to_tell": 1}, "on_each_pair's_order": {"agree": 3, "disagree": 0}}, "PBEsol against r²SCAN+rVV10": {"on_each_member's_sign": {"agree": 2, "disagree": 0, "too_close_to_tell": 1}, "on_each_pair's_order": {"agree": 3, "disagree": 0}, "mean_difference": -0.0233, "mean_absolute_difference_as_percent_of_the_mean_size": 7.1, "mean_absolute_difference_in_changes_between_members_as_percent_of_their_mean_size": 10.4}, "rev-vdW-DF2 against r²SCAN+rVV10": {"on_each_member's_sign": {"agree": 2, "disagree": 0}, "on_each_pair's_order": {"agree": 1, "disagree": 0}, "mean_difference": -0.065, "mean_absolute_difference_as_percent_of_the_mean_size": 23.7, "mean_absolute_difference_in_changes_between_members_as_percent_of_their_mean_size": 56.1}, "HSE06+D3(BJ) against r²SCAN+rVV10": {"on_each_member's_sign": {"agree": 1, "disagree": 0, "too_close_to_tell": 1}, "on_each_pair's_order": {"agree": 1, "disagree": 0}, "mean_difference": -0.005, "mean_absolute_difference_as_percent_of_the_mean_size": 43.3, "mean_absolute_difference_in_changes_between_members_as_percent_of_their_mean_size": 50.0}}}]}